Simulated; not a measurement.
{"reaction": "NbCp(CO)3 + SiH2Cl2 → NbH(SiHCl2)Cp(CO)3", "what": "Oxidative addition in the gas: the metal inserts into the Si–H bond of SiH2Cl2.", "abbreviations": {"Cp": "cyclopentadienyl, C5H5"}, "about": "One reaction of two uncharged molecules in the gas. The first is a precursor for atomic layer or chemical vapour deposition, a fragment of one or the product of its earlier exchanges, and the other a co-reactant, etchant, by-product or radical that it may meet. Such reactions run where doses overlap, and are only analogues of those on a surface. The reaction was listed by rule, so the same pair may react faster in another way, and its molecules may never have been made. Each is taken as a monomer, though some, such as BH3 and many of Al's, dimerise. Formulas show which atoms are joined, and no multiple bonds.", "method": {"program": "PySCF 2.15.1, in Gaussian basis sets with density fitting. Elements beyond Kr have scalar-relativistic core potentials, and lighter ones no relativity.", "search": "The learned potential OrbMol-v2 searched each molecule's shapes, conformers and spins. It sought the path from random guesses with the bonds half made, and by drawing the free molecules together, and followed each saddle down on both sides. Isomers of one complex are taken to interconvert freely.", "structures": "The lowest few forms of each molecule and the lowest path's saddles were relaxed in ωB97X-D3(BJ), in def2-TZVP with def2-SVP on C and H. So were that path's intermediates, and the reactants' complex and the deepest one where the potential binds them by over 34 kJ/mol, in one whole spin. That functional also gave the harmonic vibrations (by finite differences), the dipoles, the Mayer bond orders and the Hirshfeld charges, whose free atoms are spherical, spin-restricted Hartree–Fock ones.", "energies": "Single points on those structures in def2-TZVPD, with no counterpoise correction. ωB97M-V is the main method, and each molecule has the spin that is lowest in it. Open shells are unrestricted, and so is a singlet saddle, pair's complex or molecule with a partly filled d shell, where ωB97X-D3(BJ) finds that lower. Those states were tested for stability only in that functional, from which the others start. The d⁰ molecules of Cr, Ru and Os were tested too, unless a doubt says otherwise, but are taken as open shells only where all four functionals prefer that by 8 kJ/mol or more, since exact exchange favours it. Other singlet molecules are restricted and untested. r²SCAN has no exact exchange, and usually puts barriers too low. Spin–orbit coupling is left out, but for the levels of free O, OH and halogen atoms, which are from separate first-order PBE0 runs in our DFT code.", "thermal_terms": "Ideal gases at 1 bar, of rigid rotors with unscaled harmonic vibrations, each in one conformer. The entropy of modes under about 100 cm⁻¹ is damped by Grimme's formula. All the methods share these terms.", "rates": "Transition-state theory from the free reactants over each saddle, with Eckart's tunnelling. That is in series with their meeting, as hard spheres 5 Å across, and with the products' parting, by detailed balance with such a meeting (or for a single product, with its falling apart at kT/h). They're forward rates, in the limit of high pressure, with any complex in a steady state. An error of 10 kJ/mol changes one eightfold at 300 °C. The shared entropies' error can be tenfold too, and isn't in the spread."}, "known_errors": ["Against measurements on small molecules, ωB97M-V missed three of our five marks. Its reaction enthalpies are off by 7 kJ/mol on average (8%) in 27 cases with no transition metal, which passed, and by 20 (24%) in 14 with one, which missed. Its 16 rates of abstraction are off threefold on average, which passed. Its 12 other rates are off twentyfold, and their changes between like cases by 106%, which missed. The worst are its only two of transition metals: Ti(NMe2)4 with NH3 is ten million times too slow, for no known reason, and Fe(CO)4 with H2, which changes spin, 20,000 times too fast. Its 20 activation energies are off by 7 kJ/mol (42%), which missed. In that order CCSD(T), which lacks that Ti case, is off by 6%, 16%, elevenfold, eightfold and 21%. Four more cases have no calculated rate. Nearly all the rates are of silanes and germanes, and none is of Mo, W, Ru, Rh or Ir, nor of an exchange between centres, a silylation, an addition to an oxo or a transfer of O.", "In 47 random cases with a rate, most of them small, a separate search from other random starts gave one over ten times higher in 1 (2%), by 300,000 times, and over ten times lower in 2.", "DFT refines only the potential's lowest saddle for a stage, unless that fails. "], "molecules": {"NbCp(CO)3": {"spin": "singlet", "other_spins_over_it_kJ_mol": {"triplet": {"ωB97M-V": 7.8, "PW6B95-D3(BJ)": 19.2, "PBE0-D3(BJ)": 12.1, "r²SCAN-D4": 11.9}}, "charges_e": ["Nb +0.40"], "dipole_D": 3.95, "symmetry_number": 1}, "SiH2Cl2": {"spin": "singlet", "reacting_bonds": ["Si–H 1.47 Å, order 0.94"], "charges_e": ["Si +0.35"], "dipole_D": 1.23, "symmetry_number": 2}, "NbH(SiHCl2)Cp(CO)3": {"spin": "singlet", "reacting_bonds": ["Nb–Si 2.58 Å, order 0.90", "Nb–H 1.79 Å, order 0.77"], "charges_e": ["Nb +0.30"], "dipole_D": 5.23, "symmetry_number": 1}}, "the_parted_bond_in_the_product": "Si–H 2.60 Å, order 0.02", "reaction_enthalpy_at_298_K_kJ_mol": {"ωB97M-V": -143.1, "PW6B95-D3(BJ)": -131.8, "PBE0-D3(BJ)": -136.9, "r²SCAN-D4": -118.1, "range": "25.0 kJ/mol, 19% of their mean size", "signs": "agree"}, "of_which_zero_point_kJ_mol": 1.8, "reaction_entropy_at_298_K_J_mol_K": -177.0, "ωB97M-V_reaction_free_energy_at_1_bar_kJ_mol": {"100 °C": -76.4, "200 °C": -57.9, "300 °C": -39.6, "400 °C": -21.4}, "paths": [{"whole_spin": "singlet", "tries": 96, "path": "The lowest found. A lower one may exist.", "stages": [{"no_barrier": "On the potential the free reactants can fall together into an intermediate with both the old and the new bonds with no barrier. ωB97X-D3(BJ) single points at 22 places on that approach, from +34 to -113 kJ/mol over those molecules in their lowest spins, show none over 4 kJ/mol, though one between two of them wouldn't show, and that functional and basis tend to bind more than ωB97M-V does."}, {"saddle_between": "an intermediate with both the old and the new bonds and the product, by descents on the potential, whose saddle is like this one", "imaginary_mode_cm-1": "133i", "enthalpy_over_the_free_reactants_at_298_K_kJ_mol": {"ωB97M-V": -98.9, "PW6B95-D3(BJ)": -103.6, "PBE0-D3(BJ)": -111.8, "r²SCAN-D4": -99.1, "range": "12.9 kJ/mol, 12% of their mean size", "signs": "agree"}, "of_which_zero_point_kJ_mol": 1.0, "entropy_at_298_K_J_mol_K": -190.3, "parting": ["Si–H 1.84 Å, order 0.28"], "forming": ["Nb–Si 2.57 Å, order 0.78", "Nb–H 1.81 Å, order 0.50"], "other_bonds_between_the_two": ["C–H 1.87 Å, order 0.14", "C–Si 2.65 Å, order 0.13"], "charge_on_the_first_reactants_atoms_e": 0.24, "structure_Å": "Nb 0.00 0.00 0.00; C -1.06 2.15 -0.16; H -1.54 2.51 -1.07; C 0.29 2.36 0.21; H 1.04 2.89 -0.37; C 0.48 1.77 1.50; H 1.40 1.78 2.08; C -0.77 1.22 1.93; H -0.96 0.73 2.88; C -1.71 1.45 0.89; H -2.75 1.13 0.89; C 1.99 -0.09 -0.57; O 3.08 -0.11 -0.91; C -1.20 -1.73 -0.28; O -1.86 -2.66 -0.39; C 0.68 -1.51 1.28; O 1.04 -2.30 2.03; Cl -0.23 1.41 -3.54; Si -1.05 -0.08 -2.35; H -1.06 -1.31 -3.16; H 0.54 -0.65 -1.60; Cl -3.09 0.38 -2.27"}], "lowest_complexes_found": [{"what": "an intermediate with both the old and the new bonds", "enthalpy_over_the_free_reactants_at_298_K_kJ_mol": {"ωB97M-V": -98.4, "PW6B95-D3(BJ)": -104.5, "PBE0-D3(BJ)": -113.4, "r²SCAN-D4": -102.2, "range": "15.0 kJ/mol, 14% of their mean size", "signs": "agree"}, "entropy_at_298_K_J_mol_K": -183.0, "parting": ["Si–H 1.79 Å, order 0.32"], "forming": ["Nb–Si 2.59 Å, order 0.71", "Nb–H 1.81 Å, order 0.50"], "other_bonds_between_the_two": ["C–Si 2.55 Å, order 0.17", "C–H 1.94 Å, order 0.13"], "charge_on_the_first_reactants_atoms_e": 0.21}, {"what": "the reactants' complex", "enthalpy_over_the_free_reactants_at_298_K_kJ_mol": {"ωB97M-V": -58.4, "PW6B95-D3(BJ)": -63.8, "PBE0-D3(BJ)": -63.2, "r²SCAN-D4": -61.5, "range": "5.4 kJ/mol, 9% of their mean size", "signs": "agree"}, "entropy_at_298_K_J_mol_K": -169.3, "parting": ["Si–H 1.47 Å, order 0.95"], "forming": ["Nb–Si 3.90 Å, order 0.00", "Nb–H 4.11 Å, order 0.00"], "other_bonds_between_the_two": ["Nb–Cl 2.70 Å, order 0.34"], "charge_on_the_first_reactants_atoms_e": -0.19}]}], "rates": {"°C": [100, 200, 300, 400], "log10_rate_constant_cm3_per_molecule_and_s": {"ωB97M-V": [-9.6, -9.5, -9.5, -9.5], "PW6B95-D3(BJ)": [-9.6, -9.5, -9.5, -9.5], "PBE0-D3(BJ)": [-9.6, -9.5, -9.5, -9.5], "r²SCAN-D4": [-9.6, -9.5, -9.5, -9.5], "range": [0.0, 0.0, 0.0, 0.0]}, "ωB97M-V_log10_chance_per_collision": [0.0, 0.0, 0.0, 0.0], "ωB97M-V_limited_at_300_°C_by": "the reactants' meeting, so this is only a ceiling, and the need to line up can make the real rate far lower", "ωB97M-V_tunnelling_factor_at_the_highest_saddle": [1.0, 1.0, 1.0, 1.0]}, "doubts": ["A single product has to lose its energy in collisions, so at a reactor's low pressure the rate can be far lower, or the product may fall apart in another way.", "Some of these results are doubtful; see the notes after them."], "notes_on_the_results": {"doubts": ["Its highest saddle lies below the free reactants in electronic energy, where transition-state theory overstates the rate."]}, "run_times": ["search over shapes, conformers and spins, with the learned potential OrbMol-v2, 3 runs (5 to 22 atoms): 13 to 246 s each on 4 vCPUs (AMD EPYC, Intel Xeon).", "ωB97X-D3(BJ) relaxations and vibrations, and single points in four functionals, in PySCF, 2 runs (17 to 22 atoms): 7,930 to 14,748 s each on 16 vCPUs (AMD EPYC).", "ωB97X-D3(BJ) relaxations and vibrations, and single points in four functionals, in PySCF (5 atoms): 66 s on 4 vCPUs (AMD EPYC).", "search for a reaction's path, with the learned potential OrbMol-v2 (22 atoms): 922 s on 16 vCPUs (AMD EPYC).", "ωB97X-D3(BJ) single points along a path, in PySCF (22 atoms): 3,943 s on 16 vCPUs (AMD EPYC).", "ωB97X-D3(BJ) saddle search and vibrations, and single points in four functionals, in PySCF (22 atoms): 3,093 s on 16 vCPUs (AMD EPYC).", "ωB97X-D3(BJ) relaxation of a complex, its vibrations, and single points in four functionals, in PySCF, 2 runs (22 atoms): 4,443 to 5,262 s each on 16 vCPUs (Intel Xeon).", "search for forms with a further donor on the metal, with the learned potential OrbMol-v2 (22 atoms): 48 s on 8 vCPUs (AMD EPYC).", "search for forms with the ligands in other places, with the learned potential OrbMol-v2 (22 atoms): 34 s on 4 vCPUs (AMD EPYC)."]}